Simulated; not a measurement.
{"formula": "Ba11P10", "space_group": "Immm", "property": "band gap", "method": {"name": "HSE06, without phonons or spin–orbit coupling, but for the values that name the coupling", "program": "dft", "known_error": "In our tests on 150 semiconductors to which it gave 1 to 4 eV, HSE06 missed the measured gap by 0.3 eV on average, and was up to about 1 eV too narrow in ionic ones."}, "notes": ["Coordinates of k are in the reciprocal axes of the conventional cell."], "caution": "The crystal's structure or ground state is in some doubt; see the notes after the results.", "structure": {"cell": {"a": 11.598, "b": 12.148, "c": 18.392}, "sites": [["Ba", "4i", 0, 0, 0.3532], ["Ba", "8l", 0, 0.2526, 0.1849], ["Ba", "8l", 0, 0.315, 0.3888], ["Ba", "8m", 0.2537, 0, 0.1959], ["Ba", "8m", 0.3214, 0, 0.4019], ["Ba", "8n", 0.1742, 0.16, 0], ["P", "4e", 0.4024, 0, 0], ["P", "4g", 0, 0.3465, 0], ["P", "4i", 0, 0, 0.1112], ["P", "4j", 0.5, 0, 0.26], ["P", "8n", 0.4074, 0.3765, 0], ["P", "16o", 0.2169, 0.2166, 0.3036]], "relaxed_in": "r²SCAN+rVV10", "starting_structure": "a guess, made by putting other elements into another crystal's structure, and relaxing or resizing it with learned potentials"}, "values": {"band_gap_eV": 1.21, "gap_type": "indirect", "valence_top_at": "zone-boundary point k = (0, 0, 1)", "conduction_bottom_at": "zone-boundary point k = (0.5, 0.5, 0.5)", "least_direct_gap_eV": 1.28, "least_direct_gap_at": "zone-boundary point k = (0.5, 0.5, 0.5)", "band_gap_with_spin_orbit_eV": 1.21}, "ground_state": {"method": "r²SCAN+rVV10", "program": "dft", "energy_above_hull_meV_per_atom": 16, "band_gap_eV": 0.85, "magnetic_order": "none"}, "notes_on_the_results": {"notes": ["Spin–orbit coupling doesn't change the gap in r²SCAN on this structure, and so is taken not to change HSE06's.", "The remaining notes are on the crystal's structure and ground state.", "Learned potentials relaxed some other structures of this formula and put them higher, and DFT didn't calculate them, so one may still be lower."]}, "run_times": {"this_property": ["HSE06 single point with band energies (42 atoms, 4 k-points, bands at 4 k-points): 25 s on 32 vCPUs (AMD EPYC).", "r²SCAN single point (42 atoms, 2×2×2 k-mesh): 46 s on 4 vCPUs (Intel Xeon).", "r²SCAN single point (42 atoms, 32 k-points): 20 s on 16 vCPUs (Intel Xeon).", "r²SCAN single point with band energies, 3 runs (42 atoms, 3×3×3 k-mesh): from 25 s (bands at 15 k-points) to 56 s (bands at 56 k-points) on 16 vCPUs (AMD EPYC), summing to 1.9 min.", "r²SCAN+SOC single point with band energies (42 atoms, 16 k-points, with a search for the band edges over many further k-points): 93 s on 16 vCPUs (AMD EPYC).", "Together these used 77 vCPU-minutes.", "Of these, the runs added for a study of the band edges with spin–orbit coupling (methods run: r²SCAN, r²SCAN+SOC) used 64 vCPU-minutes.", "A calculation may also rest on runs that weren't added for it."]}}